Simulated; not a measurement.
{"formula": "Fr5AuH4", "space_group": "Immm", "property": "effective masses", "method": {"name": "r²SCAN+rVV10 without spin–orbit coupling or phonons, as the bare bands' conductivity masses, averaged over each edge's carriers at 300 K", "program": "The DFT code and BoltzTraP2 26.3.1", "known_error": "In our tests against HSE06 with spin–orbit coupling, r²SCAN's mean masses were 8% off for the electrons of 12 semiconductors and 13% off for the holes of nine, which were mostly too light."}, "notes": ["A carrier's mass is the harmonic mean over directions.", "The distance to the next band is the least at one k-point, among the states within 0.1 eV of the edge.", "Spin–orbit coupling on its heavy atoms can change the masses markedly.", "Coordinates of k are in the reciprocal axes of the conventional cell.", "The remaining notes are on the crystal's structure and ground state.", "Nearly all the compounds of Fr from which the hull is built are copies of like elements' compounds, so a missing competing phase is likelier than usual.", "The gap in r²SCAN+rVV10 is typically 20 to 30% too narrow, by our tests."], "values": {"electron_mass_mₑ": 0.51, "electron_masses_by_direction_mₑ": {"along a": 0.28, "along b": 0.5, "along c": 3.3}, "electron_density_of_states_mass_mₑ": 0.88, "effective_density_of_conduction_states_at_300_K_per_cm3": 2.1e+19, "conduction_bottom_at": "zone-boundary point k = (0.5, 0.5, 0)", "distance_to_the_next_conduction_band_eV": 0.37, "hole_mass_mₑ": 0.77, "hole_masses_by_direction_mₑ": {"along a": 0.61, "along b": 0.76, "along c": 1.1}, "hole_density_of_states_mass_mₑ": 1.3, "effective_density_of_valence_states_at_300_K_per_cm3": 3.8e+19, "valence_top_at": "zone-boundary point k = (0.5, 0.5, 0)", "distance_to_the_next_valence_band_eV": 0.09}, "structure": {"cell": {"a": 4.598, "b": 6.715, "c": 23.468}, "sites": [["Fr", "2a", 0, 0, 0], ["Fr", "4i", 0, 0, 0.1971], ["Fr", "4i", 0, 0, 0.3841], ["Au", "2d", 0.5, 0, 0.5], ["H", "4j", 0.5, 0, 0.103], ["H", "4j", 0.5, 0, 0.2931]], "relaxed_in": "r²SCAN+rVV10", "starting_structure": "a guess, made by putting other elements into another crystal's structure, with its cell estimated from like compounds, by learned potentials and a fit to DFT's volumes"}, "ground_state": {"method": "r²SCAN+rVV10", "program": "dft", "energy_above_hull_meV_per_atom": 40, "magnetic_order": "none"}, "run_times": {"this_property": ["r²SCAN+rVV10 single point with band energies, 5 runs (10 atoms, 25 k-points): from 13 s (bands at 125 k-points) to 59 s (bands at 320 k-points) on 16 vCPUs, summing to 2.5 min.", "BoltzTraP2, band interpolation and Boltzmann transport (10 atoms, 5 bands, 301 irreducible k-points): 4 s on 4 vCPUs (AMD EPYC).", "Together these used 40 vCPU-minutes."]}}